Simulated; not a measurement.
{"material": "P-4m2 AlInP₂(100) [zincblende (110)] on P6₃/mmc AgAlO₂(10-10)", "family": "junctions of semiconductors and insulators", "design": {"substrate": "AgAlO2", "film": "AlInP2", "fit": 1}, "method": "One abrupt interface between two stoichiometric slabs in vacuum, at 0 K, with the film strained to the substrate. Indices are on the axes of each space group's standard setting. Each crystal was relaxed beforehand in r²SCAN+rVV10 in VASP. The learned potential PET-MAD ranked its faces and endings, and with D3 chose the arrangement, and but for magnetic metals and some other magnets set the film's thinning and inner displacements and each slab's far face, which DFT holds as they are. r²SCAN+rVV10 in our DFT code (PAW, 480 eV, dipole correction) relaxed up to 6 Å on each side of the interface, and the same atoms of each slab alone, for up to three pairs of endings. The values are those of the pair with the highest work of separation less the cost of its two cuts, which is the potential's less what the bare slabs gain in DFT. Band edges are those of the unstrained bulk crystals in HSE06, plus any spin–orbit shift from r²SCAN in VASP, lined up by the atoms' potentials in each slab's middle, and followed to the interface along any field there.", "check_against_measurements": {"summary": "The valence offsets were compared with published measurements on 103 pairs, whatever face was measured, and the conduction offsets on 40, many of them derived from measured gaps. They were 0.91 and 0.93 eV off (root mean square). Half of the valence offsets were within 0.38 eV, but 19 missed by over 1 eV, and the worst by 3.9 eV. Sorted afterwards, those with a face that is said to be made neutral by a partly filled plane, or with a warning of a field, did no better than predicting no change, and those with a gap of over 6 eV were about 1.2 eV off. The work and the dipole are unchecked. About a fifth of the library was added after this comparison: most of its magnets, ordered alloys and semimetals, every crystal of over 24 atoms, and those with Pr, Nd or a noble gas.", "properties": {"valence offset": {"bar": "missed, with a mean error in a change of 0.92 eV, against a bar of 0.35 and 1.76 for predicting no change", "least_change_taken_as_resolved": "0.95 eV"}, "conduction offset": {"bar": "missed, with a mean error in a change of 0.70 eV, against a bar of 0.35 and 1.42 for predicting no change", "least_change_taken_as_resolved": "0.95 eV"}}}, "warnings": ["Under this face, AlInP₂'s ordered cell has planes with unlike shares of In and Al, where a random alloy's are alike. So its bare levels and the values belong to this ordering and ending, and needn't be the alloy's.", "AlInP₂ is a small ordered cell, which stands for a crystal whose mixed atoms are usually disordered. Its gap and band edges may differ from a random one's by a few tenths of an eV.", "Nothing tests how far the two crystals would react in time, or whether this interface could be grown. Other faces, endings or oxygen contents can give very different values."], "substrate": {"formula": "AgAlO2", "space_group": "P6_3/mmc", "lattice_lengths_A": [2.869, 2.869, 12.224], "face": "(10-10)", "cells_in_the_ending": 1, "outer_planes_before_relaxing": "AgO₂, Al₂ at 0.8 Å, AgO₂ at 1.7 Å, AgO₂ at 2.5 Å", "on_the_relaxed_bare_face": "each element's outermost atom lies at a depth of 0.0 Å for Ag, 0.2 Å for O and 1.0 Å for Al", "hse06_gap_eV": 2.88, "r2scan_rvv10_gap_without_spin_orbit_coupling_eV": 1.92, "spin_orbit_coupling_included": true, "bare_ionisation_energy_eV": 6.54, "bare_electron_affinity_eV": 3.66}, "film": {"formula": "AlInP2", "space_group": "P-4m2", "lattice_lengths_A": [4.0, 4.0, 5.688], "face": "(100)", "cells_in_the_ending": 1, "outer_planes_before_relaxing": "AlP, InP at 2.0 Å", "on_the_relaxed_bare_face": "each element's outermost atom lies at a depth of 0.0 Å for P, 0.7 Å for Al and 2.1 Å for In", "note": "The lattice lengths are the unstrained crystal's, and the bare levels the strained film's.", "hse06_gap_eV": 2.19, "r2scan_rvv10_gap_without_spin_orbit_coupling_eV": 1.84, "spin_orbit_coupling_included": true, "bare_ionisation_energy_eV": 5.99, "bare_electron_affinity_eV": 3.81}, "fit": "3 cells of AlInP₂(100) on 2 of AgAlO₂(10-10), with [001] along [1-210], in 70.1 Å² and 188 atoms; the film is strained by +1.9% and +0.9% in the plane and −0.7% along its normal", "values": {"valence_offset_eV": 1.36, "conduction_offset_eV": 0.67, "work_of_separation_J_per_m2": 1.13, "shortest_distance_across_A": 1.81, "interface_dipole_eV": 0.81, "alignment": "staggered (type II), with the lower conduction edge in AgAlO₂ and the higher valence edge in AlInP₂"}, "standard_errors": {}, "definitions": {"valence_offset_eV": "The film's valence edge less the substrate's.", "conduction_offset_eV": "The film's conduction edge less the substrate's.", "work_of_separation_J_per_m2": "The energy to part the interface into two relaxed slabs, with the film still strained.", "shortest_distance_across_A": "The shortest distance between an atom of the substrate and one of the film.", "interface_dipole_eV": "How far joining raises the film's levels against the substrate's, from where a common vacuum level puts them."}, "search": ["the learned potential PET-MAD, with D3's dispersion, relaxed 32 placings of 2 pairs of endings, and has a work of separation of 1.16 J/m² for this one", "AgAlO₂ ends, before relaxing and in one cell of its face, in AgO₂, Al₂ at 0.8 Å, AgO₂ at 1.7 Å, AgO₂ at 2.5 Å", "AlInP₂ ends, before relaxing and in one cell of its face, in AlP, InP at 2.0 Å", "AlInP₂'s indices are on its ordered cell's axes, and its (100) is the (110) face of its parent zincblende"], "other_endings": ["in the same DFT with AlInP₂ ending in InP, AlP at 2.0 Å, which ranks 0.38 J/m² behind: valence offset +1.16 eV, conduction offset +0.47 eV, dipole +0.45 eV and work of separation 0.74 J/m², with a bare ionisation energy of 5.83 eV for AlInP₂ and In–O nearest across (its joined cell's furthest atom, of In, moved 0.54 Å)"], "bonding": "shortest distance across 1.81 Å (Al–O, the film's atom first); contacts within 1.17 times their covalent radii and 0.7 Å of both atoms' shortest: Al–O 2.9 per nm² at 1.81 Å, P–Ag 2.9 per nm² at 2.53–2.56 Å", "structure": {"cell_A": [[5.738, 0.0, 0.0], [0.0, 12.224, 0.0], [0.0, 0.0, 53.76]], "symbols": "Ag O O Al Al Ag O O Ag O O Al Al Ag O O Ag O O Al Al Ag O O Ag O O Al Al Ag O O Ag O O Al Al Ag O O Ag O O Al Al Ag O O Ag O O Al Al Ag O O Ag O O Al Al Ag O O Ag O O Al Al Ag O O Ag O O Al Al Ag O O Ag O O Al Al Ag O O Ag O O Al Al Ag O O Ag O O Al Al Ag O O Ag O O Al Al Ag O O Ag O O Al Al Ag O O Ag O O Al Al Ag O O In P Al P In P Al P In P Al P In P Al P In P Al P In P Al P In P Al P In P Al P In P Al P In P Al P In P Al P In P Al P In P Al P In P Al P In P Al P", "substrate_atoms": 128, "positions_from_the_learned_potential_A": [[0.0, 3.05, 7.41], [5.74, 0.95, 7.59], [5.74, 5.16, 7.59], [1.43, 0.21, 8.43], [1.43, 5.9, 8.43], [2.87, 9.17, 9.13], [2.87, 11.29, 9.13], [2.87, 7.04, 9.13], [1.43, 3.05, 10.01], [1.43, 0.96, 10.12], [1.43, 5.15, 10.12], [5.74, 12.2, 10.88], [5.74, 6.13, 10.88], [1.44, 9.17, 11.67], [1.43, 11.25, 11.7], [1.43, 7.08, 11.7], [0.0, 3.06, 12.51], [0.0, 0.94, 12.54], [5.74, 5.17, 12.54], [1.43, 0.0, 13.36], [1.43, 6.11, 13.36], [2.87, 9.17, 14.19], [2.87, 11.27, 14.19], [2.87, 7.07, 14.19], [1.43, 3.06, 15.01], [1.43, 0.95, 15.01], [1.43, 5.16, 15.01], [0.0, 0.0, 15.84], [0.0, 6.11, 15.84], [1.43, 9.17, 16.67], [1.43, 11.27, 16.67], [1.43, 7.07, 16.67], [0.0, 3.06, 17.5], [0.0, 0.95, 17.5], [0.0, 5.16, 17.5], [1.43, 0.0, 18.33], [1.43, 6.11, 18.33], [2.87, 9.17, 19.16], [2.87, 11.27, 19.16], [2.87, 7.07, 19.16], [1.43, 3.06, 19.98], [1.43, 0.95, 19.98], [1.43, 5.16, 19.98], [0.0, 0.0, 20.81], [0.0, 6.11, 20.81], [1.44, 9.17, 21.62], [1.43, 11.28, 21.65], [1.43, 7.06, 21.65], [0.0, 3.06, 22.51], [0.0, 0.96, 22.49], [0.0, 5.15, 22.49], [1.43, 0.02, 23.29], [1.43, 6.1, 23.29], [2.9, 9.17, 24.08], [2.86, 11.26, 24.07], [2.86, 7.08, 24.07], [1.43, 3.06, 25.12], [1.45, 0.94, 25.05], [1.45, 5.18, 25.05], [5.7, 12.2, 25.8], [5.7, 6.14, 25.8], [1.49, 9.17, 26.46], [1.53, 11.38, 26.73], [1.53, 6.96, 26.73], [2.87, 3.05, 7.41], [2.87, 0.95, 7.59], [2.87, 5.16, 7.59], [4.3, 0.21, 8.43], [4.3, 5.9, 8.43], [0.0, 9.17, 9.13], [5.74, 11.29, 9.13], [5.74, 7.04, 9.13], [4.3, 3.05, 10.01], [4.3, 0.96, 10.12], [4.3, 5.15, 10.12], [2.87, 12.2, 10.88], [2.87, 6.13, 10.88], [4.3, 9.17, 11.67], [4.3, 11.25, 11.7], [4.3, 7.08, 11.7], [2.87, 3.06, 12.51], [2.87, 0.94, 12.54], [2.87, 5.17, 12.54], [4.3, 0.0, 13.36], [4.3, 6.11, 13.36], [5.74, 9.17, 14.19], [5.74, 11.27, 14.19], [5.74, 7.07, 14.19], [4.3, 3.06, 15.01], [4.3, 0.95, 15.01], [4.3, 5.16, 15.01], [2.87, 0.0, 15.84], [2.87, 6.11, 15.84], [4.3, 9.17, 16.67], [4.3, 11.27, 16.67], [4.3, 7.07, 16.67], [2.87, 3.06, 17.5], [2.87, 0.95, 17.5], [2.87, 5.16, 17.5], [4.3, 0.0, 18.33], [4.3, 6.11, 18.33], [5.74, 9.17, 19.16], [5.74, 11.27, 19.16], [5.74, 7.07, 19.16], [4.3, 3.06, 19.98], [4.3, 0.95, 19.98], [4.3, 5.16, 19.98], [2.87, 0.0, 20.81], [2.87, 6.11, 20.81], [4.31, 9.17, 21.61], [4.31, 11.27, 21.65], [4.31, 7.06, 21.65], [2.87, 3.06, 22.51], [2.87, 0.96, 22.49], [2.87, 5.16, 22.49], [4.31, 0.02, 23.28], [4.31, 6.09, 23.28], [5.73, 9.17, 24.1], [0.02, 11.28, 24.14], [0.02, 7.06, 24.14], [4.3, 3.06, 25.07], [4.29, 0.97, 24.98], [4.28, 5.15, 24.99], [2.91, 12.1, 25.7], [2.91, 6.24, 25.7], [4.3, 9.17, 26.67], [4.28, 11.3, 26.53], [4.28, 7.04, 26.54], [3.74, 1.01, 45.78], [2.44, 3.04, 46.35], [1.27, 3.04, 44.29], [5.73, 1.01, 44.25], [4.15, 1.01, 42.22], [2.59, 3.05, 42.26], [1.3, 3.04, 40.27], [0.01, 1.0, 40.27], [4.16, 1.01, 38.28], [2.62, 3.05, 38.28], [1.3, 3.04, 36.29], [0.01, 1.0, 36.29], [4.16, 1.01, 34.31], [2.62, 3.05, 34.31], [1.27, 3.06, 32.38], [5.73, 1.03, 32.3], [4.19, 1.01, 30.26], [2.7, 3.06, 30.48], [1.04, 3.06, 28.88], [5.69, 1.15, 28.21], [3.74, 5.08, 45.78], [2.44, 7.12, 46.35], [1.27, 7.12, 44.29], [5.73, 5.08, 44.25], [4.15, 5.08, 42.22], [2.59, 7.12, 42.26], [1.3, 7.12, 40.27], [0.01, 5.08, 40.27], [4.16, 5.09, 38.28], [2.62, 7.13, 38.28], [1.3, 7.12, 36.29], [0.01, 5.08, 36.29], [4.16, 5.09, 34.31], [2.62, 7.13, 34.31], [1.29, 7.12, 32.32], [5.74, 5.09, 32.3], [4.19, 5.1, 30.26], [2.63, 7.08, 30.34], [1.13, 7.01, 28.5], [5.69, 4.97, 28.21], [3.74, 9.16, 45.78], [2.44, 11.19, 46.35], [1.27, 11.19, 44.29], [5.73, 9.16, 44.25], [4.15, 9.16, 42.22], [2.59, 11.19, 42.26], [1.3, 11.19, 40.27], [0.01, 9.15, 40.27], [4.16, 9.16, 38.28], [2.62, 11.2, 38.28], [1.3, 11.19, 36.29], [0.01, 9.15, 36.29], [4.16, 9.16, 34.31], [2.62, 11.2, 34.31], [1.29, 11.22, 32.32], [0.0, 9.17, 32.33], [4.05, 9.17, 30.39], [2.63, 11.26, 30.34], [1.13, 11.33, 28.5], [0.11, 9.17, 28.67]], "relaxed_positions_A": [[0.0, 3.05, 7.41], [5.74, 0.95, 7.59], [5.74, 5.16, 7.59], [1.43, 0.21, 8.43], [1.43, 5.9, 8.43], [2.87, 9.17, 9.13], [2.87, 11.29, 9.13], [2.87, 7.04, 9.13], [1.43, 3.05, 10.01], [1.43, 0.96, 10.12], [1.43, 5.15, 10.12], [5.74, 12.2, 10.88], [5.74, 6.13, 10.88], [1.44, 9.17, 11.67], [1.43, 11.25, 11.7], [1.43, 7.08, 11.7], [0.0, 3.06, 12.51], [0.0, 0.94, 12.54], [5.74, 5.17, 12.54], [1.43, 0.0, 13.36], [1.43, 6.11, 13.36], [2.87, 9.17, 14.19], [2.87, 11.27, 14.19], [2.87, 7.07, 14.19], [1.43, 3.06, 15.01], [1.43, 0.95, 15.01], [1.43, 5.16, 15.01], [0.0, 0.0, 15.84], [0.0, 6.11, 15.84], [1.43, 9.17, 16.67], [1.43, 11.27, 16.67], [1.43, 7.07, 16.67], [0.0, 3.06, 17.5], [0.0, 0.95, 17.5], [0.0, 5.16, 17.5], [1.43, 0.0, 18.33], [1.43, 6.11, 18.33], [2.87, 9.17, 19.16], [2.87, 11.27, 19.16], [2.87, 7.07, 19.16], [1.43, 3.06, 19.98], [1.43, 0.95, 19.98], [1.43, 5.16, 19.98], [0.0, 0.0, 20.81], [0.0, 6.11, 20.81], [1.44, 9.17, 21.65], [1.43, 11.27, 21.64], [1.43, 7.06, 21.64], [-0.0, 3.06, 22.52], [0.0, 0.96, 22.48], [0.0, 5.15, 22.48], [1.43, 0.02, 23.29], [1.43, 6.09, 23.29], [2.91, 9.17, 24.11], [2.86, 11.27, 24.07], [2.86, 7.07, 24.07], [1.44, 3.06, 25.1], [1.44, 0.95, 25.01], [1.44, 5.16, 25.01], [5.7, 12.21, 25.8], [5.7, 6.13, 25.8], [1.52, 9.17, 26.47], [1.52, 11.46, 26.73], [1.52, 6.88, 26.73], [2.87, 3.05, 7.41], [2.87, 0.95, 7.59], [2.87, 5.16, 7.59], [4.3, 0.21, 8.43], [4.3, 5.9, 8.43], [0.0, 9.17, 9.13], [5.74, 11.29, 9.13], [5.74, 7.04, 9.13], [4.3, 3.05, 10.01], [4.3, 0.96, 10.12], [4.3, 5.15, 10.12], [2.87, 12.2, 10.88], [2.87, 6.13, 10.88], [4.3, 9.17, 11.67], [4.3, 11.25, 11.7], [4.3, 7.08, 11.7], [2.87, 3.06, 12.51], [2.87, 0.94, 12.54], [2.87, 5.17, 12.54], [4.3, 0.0, 13.36], [4.3, 6.11, 13.36], [5.74, 9.17, 14.19], [5.74, 11.27, 14.19], [5.74, 7.07, 14.19], [4.3, 3.06, 15.01], [4.3, 0.95, 15.01], [4.3, 5.16, 15.01], [2.87, 0.0, 15.84], [2.87, 6.11, 15.84], [4.3, 9.17, 16.67], [4.3, 11.27, 16.67], [4.3, 7.07, 16.67], [2.87, 3.06, 17.5], [2.87, 0.95, 17.5], [2.87, 5.16, 17.5], [4.3, 0.0, 18.33], [4.3, 6.11, 18.33], [5.74, 9.17, 19.16], [5.74, 11.27, 19.16], [5.74, 7.07, 19.16], [4.3, 3.06, 19.98], [4.3, 0.95, 19.98], [4.3, 5.16, 19.98], [2.87, 0.0, 20.81], [2.87, 6.11, 20.81], [4.31, 9.17, 21.64], [4.31, 11.27, 21.64], [4.31, 7.06, 21.64], [2.87, 3.06, 22.52], [2.87, 0.96, 22.47], [2.87, 5.15, 22.47], [4.31, 0.02, 23.29], [4.31, 6.09, 23.29], [5.74, 9.17, 24.14], [0.02, 11.28, 24.13], [0.02, 7.05, 24.13], [4.3, 3.06, 25.09], [4.29, 0.98, 24.97], [4.29, 5.14, 24.97], [2.9, 12.1, 25.7], [2.9, 6.23, 25.7], [4.31, 9.17, 26.71], [4.28, 11.31, 26.52], [4.28, 7.03, 26.52], [3.75, 1.01, 45.82], [2.45, 3.05, 46.39], [1.28, 3.05, 44.33], [5.74, 1.01, 44.29], [4.16, 1.01, 42.26], [2.6, 3.05, 42.3], [1.31, 3.05, 40.3], [0.02, 1.01, 40.3], [4.17, 1.02, 38.32], [2.63, 3.06, 38.32], [1.31, 3.05, 36.33], [0.02, 1.01, 36.33], [4.17, 1.02, 34.35], [2.63, 3.06, 34.35], [1.28, 3.06, 32.42], [5.75, 1.02, 32.34], [4.19, 1.02, 30.32], [2.68, 3.06, 30.5], [1.02, 3.06, 28.91], [5.65, 1.16, 28.24], [3.75, 5.09, 45.82], [2.45, 7.12, 46.39], [1.28, 7.12, 44.33], [5.74, 5.09, 44.29], [4.16, 5.09, 42.26], [2.6, 7.13, 42.3], [1.31, 7.12, 40.3], [0.02, 5.08, 40.3], [4.17, 5.09, 38.32], [2.63, 7.13, 38.32], [1.31, 7.12, 36.33], [0.02, 5.08, 36.33], [4.17, 5.09, 34.35], [2.63, 7.13, 34.35], [1.31, 7.13, 32.35], [5.75, 5.09, 32.34], [4.19, 5.1, 30.32], [2.64, 7.08, 30.35], [1.14, 6.99, 28.5], [5.65, 4.95, 28.24], [3.75, 9.16, 45.82], [2.45, 11.2, 46.39], [1.28, 11.2, 44.33], [5.74, 9.16, 44.29], [4.16, 9.16, 42.26], [2.6, 11.2, 42.3], [1.31, 11.2, 40.3], [0.02, 9.16, 40.3], [4.17, 9.17, 38.32], [2.63, 11.21, 38.32], [1.31, 11.2, 36.33], [0.02, 9.16, 36.33], [4.17, 9.17, 34.35], [2.63, 11.21, 34.35], [1.31, 11.21, 32.35], [-0.0, 9.17, 32.35], [4.09, 9.17, 30.37], [2.64, 11.25, 30.35], [1.14, 11.35, 28.5], [0.19, 9.17, 28.66]], "largest_force_eV_per_A": 0.053}, "run_times": ["structure search with the learned potential PET-MAD and D3 (188 atoms): 557 s on 16 vCPUs (AMD EPYC).", "r²SCAN+rVV10 potentials and edges of a bulk crystal in our DFT code, 2 runs (4 to 8 atoms): 3 to 5 s each on 16 vCPUs (AMD EPYC).", "HSE06 band edges of a bulk crystal in our DFT code, 2 runs (4 to 8 atoms): 7 to 8 s each on 16 vCPUs (AMD EPYC).", "r²SCAN+rVV10 relaxation of a slab in our DFT code, 5 runs (60 to 188 atoms): 33 to 731 s each on 16 vCPUs (AMD EPYC, Intel Xeon).", "r²SCAN+rVV10 single point of a slab in our DFT code, 5 runs (60 to 188 atoms): 30 to 282 s each on 16 vCPUs (Intel Xeon)."]}